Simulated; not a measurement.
{"series": "Wet etching by OH⁻, with 3 further water molecules: B⁻–OSiH₃, with OH or F on the centre", "what_changes": "the number of F groups on the centre", "about": "These values are gathered from the members' own records, and the series may have further members that aren't given here. A pair of members is compared in the methods that have both. The methods disagree on it if two put it in opposite orders, each by more than any stated margin, and it's otherwise too close to tell if one is within that margin. Signs are counted likewise. A percentage is null where the mean size is within the margin. Agreement between methods doesn't show that they're right.", "quantities": [{"quantity": "the free-energy barrier at 25 °C, in kJ/mol, as the largest rise from the separate reactants, their complex or an intermediate", "methods_and_checks": ["Each cluster is a free molecule, whose name gives the bond that breaks after a dash, or as atoms 1 and 2 of its SMILES, and one step's rate isn't a film's etch rate. The functionals' values are def2-TZVPD single points by PySCF 2.15.1, in SMD water unless another continuum is named, on B3LYP-D4's structures, which a learned potential proposed, and with B3LYP-D4's vibrations. Any CCSD(T) is Psi4 1.11's DLPNO, with MP2's correction to the basis limit and ωB97M-V's solvation. The separate reactants are the cluster alone, and the etchant with its waters, each at 1 mol/L but for water, which is pure. Every method's barrier is along the path whose top is the lowest found by ωB97M-V, though it may start from a minimum beside that path, and every method's highest free energy is on that same path, which needn't be the lowest by the other methods. These calculations missed their check against measurements. ωB97M-V's barriers are 13 kJ/mol (17%) off on average for molecules in water, and order 49 of 53 clearly different pairs rightly, but its differences are about as far off as the measured ones are large. Against films' etch rates it's 27 kJ/mol (30%) off for Si, Ge and their compounds, and 44 (54%) too low for metals' oxides. It orders only 24 of 35 clear pairs of films rightly, and wrongly makes nitride faster than silica in dilute HF, and Ge slower than Si in H₂O₂.", "Water's own path also runs in such a bath, so a barrier above water's doesn't mean that this etchant slows the step."], "members": [{"member": "[B(OH)₃–OSiH₃]⁻", "note": "Dissociative. Its record lists a doubt.", "ωB97M-V": 58.9, "PBE0-D3(BJ)": 55.7, "r²SCAN-D4": 49.9, "LC-ωPBE-D3(BJ)": 68.3, "CCSD(T)": 62.8, "ωB97M-V in C-PCM": 56.8}, {"member": "[B(OH)₂F–OSiH₃]⁻", "note": "Dissociative. Its record lists a doubt.", "ωB97M-V": 79.9, "PBE0-D3(BJ)": 74.2, "r²SCAN-D4": 63.8, "LC-ωPBE-D3(BJ)": 90.8, "CCSD(T)": 83.4, "ωB97M-V in C-PCM": 74.0}, {"member": "[B(OH)F₂–OSiH₃]⁻", "note": "Dissociative. Its record lists a doubt.", "ωB97M-V": 92.0, "PBE0-D3(BJ)": 90.5, "r²SCAN-D4": 80.7, "LC-ωPBE-D3(BJ)": 103.7, "CCSD(T)": 95.0, "ωB97M-V in C-PCM": 94.7}, {"member": "[BF₃–OSiH₃]⁻", "note": "Direct. Its record lists a doubt.", "ωB97M-V": 190.5, "PBE0-D3(BJ)": 198.0, "r²SCAN-D4": 179.6, "LC-ωPBE-D3(BJ)": 210.3, "CCSD(T)": 194.4, "ωB97M-V in C-PCM": 201.7}], "agreement": {"margin": 4.0, "all methods": {"on_each_member's_sign": {"agree": 4, "disagree": 0}, "on_each_pair's_order": {"agree": 6, "disagree": 0}}, "PBE0-D3(BJ) against ωB97M-V": {"on_each_member's_sign": {"agree": 4, "disagree": 0}, "on_each_pair's_order": {"agree": 6, "disagree": 0}, "mean_difference": -0.725, "mean_absolute_difference_as_percent_of_the_mean_size": 4.2, "mean_absolute_difference_in_changes_between_members_as_percent_of_their_mean_size": 10.1}, "r²SCAN-D4 against ωB97M-V": {"on_each_member's_sign": {"agree": 4, "disagree": 0}, "on_each_pair's_order": {"agree": 6, "disagree": 0}, "mean_difference": -11.8, "mean_absolute_difference_as_percent_of_the_mean_size": 11.2, "mean_absolute_difference_in_changes_between_members_as_percent_of_their_mean_size": 5.3}, "LC-ωPBE-D3(BJ) against ωB97M-V": {"on_each_member's_sign": {"agree": 4, "disagree": 0}, "on_each_pair's_order": {"agree": 6, "disagree": 0}, "mean_difference": 13.0, "mean_absolute_difference_as_percent_of_the_mean_size": 12.3, "mean_absolute_difference_in_changes_between_members_as_percent_of_their_mean_size": 7.9}, "CCSD(T) against ωB97M-V": {"on_each_member's_sign": {"agree": 4, "disagree": 0}, "on_each_pair's_order": {"agree": 6, "disagree": 0}, "mean_difference": 3.58, "mean_absolute_difference_as_percent_of_the_mean_size": 3.4, "mean_absolute_difference_in_changes_between_members_as_percent_of_their_mean_size": 0.8}, "ωB97M-V in C-PCM against ωB97M-V": {"on_each_member's_sign": {"agree": 4, "disagree": 0}, "on_each_pair's_order": {"agree": 6, "disagree": 0}, "mean_difference": 1.47, "mean_absolute_difference_as_percent_of_the_mean_size": 5.2, "mean_absolute_difference_in_changes_between_members_as_percent_of_their_mean_size": 13.8}}}, {"quantity": "the path's highest free energy above the separate reactants at 25 °C, in kJ/mol", "methods_and_checks": ["Each cluster is a free molecule, whose name gives the bond that breaks after a dash, or as atoms 1 and 2 of its SMILES, and one step's rate isn't a film's etch rate. The functionals' values are def2-TZVPD single points by PySCF 2.15.1, in SMD water unless another continuum is named, on B3LYP-D4's structures, which a learned potential proposed, and with B3LYP-D4's vibrations. Any CCSD(T) is Psi4 1.11's DLPNO, with MP2's correction to the basis limit and ωB97M-V's solvation. The separate reactants are the cluster alone, and the etchant with its waters, each at 1 mol/L but for water, which is pure. Every method's barrier is along the path whose top is the lowest found by ωB97M-V, though it may start from a minimum beside that path, and every method's highest free energy is on that same path, which needn't be the lowest by the other methods. These calculations missed their check against measurements. ωB97M-V's barriers are 13 kJ/mol (17%) off on average for molecules in water, and order 49 of 53 clearly different pairs rightly, but its differences are about as far off as the measured ones are large. Against films' etch rates it's 27 kJ/mol (30%) off for Si, Ge and their compounds, and 44 (54%) too low for metals' oxides. It orders only 24 of 35 clear pairs of films rightly, and wrongly makes nitride faster than silica in dilute HF, and Ge slower than Si in H₂O₂.", "Water's own path also runs in such a bath, so a barrier above water's doesn't mean that this etchant slows the step."], "members": [{"member": "[B(OH)₃–OSiH₃]⁻", "ωB97M-V": 58.9, "PBE0-D3(BJ)": 55.7, "r²SCAN-D4": 45.8, "LC-ωPBE-D3(BJ)": 68.3, "CCSD(T)": 62.8, "ωB97M-V in C-PCM": 56.7}, {"member": "[B(OH)₂F–OSiH₃]⁻", "ωB97M-V": 79.9, "PBE0-D3(BJ)": 74.2, "r²SCAN-D4": 63.8, "LC-ωPBE-D3(BJ)": 90.8, "CCSD(T)": 83.4, "ωB97M-V in C-PCM": 74.0}, {"member": "[B(OH)F₂–OSiH₃]⁻", "ωB97M-V": 92.0, "PBE0-D3(BJ)": 90.5, "r²SCAN-D4": 80.7, "LC-ωPBE-D3(BJ)": 103.7, "CCSD(T)": 95.0, "ωB97M-V in C-PCM": 94.7}, {"member": "[BF₃–OSiH₃]⁻", "ωB97M-V": 190.5, "PBE0-D3(BJ)": 198.0, "r²SCAN-D4": 179.6, "LC-ωPBE-D3(BJ)": 210.3, "CCSD(T)": 194.4, "ωB97M-V in C-PCM": 201.7}], "agreement": {"margin": 4.0, "all methods": {"on_each_member's_sign": {"agree": 4, "disagree": 0}, "on_each_pair's_order": {"agree": 6, "disagree": 0}}, "PBE0-D3(BJ) against ωB97M-V": {"on_each_member's_sign": {"agree": 4, "disagree": 0}, "on_each_pair's_order": {"agree": 6, "disagree": 0}, "mean_difference": -0.725, "mean_absolute_difference_as_percent_of_the_mean_size": 4.2, "mean_absolute_difference_in_changes_between_members_as_percent_of_their_mean_size": 10.1}, "r²SCAN-D4 against ωB97M-V": {"on_each_member's_sign": {"agree": 4, "disagree": 0}, "on_each_pair's_order": {"agree": 6, "disagree": 0}, "mean_difference": -12.9, "mean_absolute_difference_as_percent_of_the_mean_size": 12.2, "mean_absolute_difference_in_changes_between_members_as_percent_of_their_mean_size": 4.3}, "LC-ωPBE-D3(BJ) against ωB97M-V": {"on_each_member's_sign": {"agree": 4, "disagree": 0}, "on_each_pair's_order": {"agree": 6, "disagree": 0}, "mean_difference": 13.0, "mean_absolute_difference_as_percent_of_the_mean_size": 12.3, "mean_absolute_difference_in_changes_between_members_as_percent_of_their_mean_size": 7.9}, "CCSD(T) against ωB97M-V": {"on_each_member's_sign": {"agree": 4, "disagree": 0}, "on_each_pair's_order": {"agree": 6, "disagree": 0}, "mean_difference": 3.58, "mean_absolute_difference_as_percent_of_the_mean_size": 3.4, "mean_absolute_difference_in_changes_between_members_as_percent_of_their_mean_size": 0.8}, "ωB97M-V in C-PCM against ωB97M-V": {"on_each_member's_sign": {"agree": 4, "disagree": 0}, "on_each_pair's_order": {"agree": 6, "disagree": 0}, "mean_difference": 1.45, "mean_absolute_difference_as_percent_of_the_mean_size": 5.2, "mean_absolute_difference_in_changes_between_members_as_percent_of_their_mean_size": 13.8}}}]}